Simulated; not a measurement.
{"formula": "NaTe6", "space_group": "C2/c", "property": "plasma frequency and Fermi velocity", "method": {"name": "r²SCAN+rVV10", "program": "The DFT code and BoltzTraP2 26.3.1", "known_error": "In our tests on 28 metals, its plasma frequencies missed the measured ones by 13% in the median and were mostly too high, most of all in the magnets Fe and FeSn, at 1.7 and 2.6 times the measured."}, "notes": ["BoltzTraP2 interpolated the bands from 407 irreducible k-points. The sums over the Fermi surface are at 300 K, without spin–orbit coupling. The plasma frequency is Drude's, unscreened. All electrons are taken to have one mean free path λ, which isn't calculated. Correlations that make electrons heavier are left out."], "caution": "Some of these results are doubtful; see the notes after them.", "values": {"plasma_frequency_eV": 4.46, "rms_fermi_velocity_1e5_m_per_s": 14.5, "resistivity_times_mean_free_path_1e-16_ohm_m2": 36.0, "lowest_plasma_frequency_eV": 0.34, "highest_plasma_frequency_eV": 7.68, "resistivity_times_mean_free_path_along_best_axis_1e-16_ohm_m2": 12.2, "resistivity_times_mean_free_path_along_worst_axis_1e-16_ohm_m2": null}, "structure": {"cell": {"a": 11.546, "b": 7.301, "c": 12.408, "beta": 117.18}, "sites": [["Na", "4e", 0, 0.1387, 0.25], ["Te", "8f", 0.0694, 0.2024, 0.544], ["Te", "8f", 0.1966, 0.4513, 0.0955], ["Te", "8f", 0.2006, 0.4892, 0.8454]], "relaxed_in": "r²SCAN+rVV10", "starting_structure": "a guess, made by putting other elements into another crystal's structure, and relaxing or resizing it with learned potentials"}, "ground_state": {"method": "r²SCAN+rVV10", "program": "dft", "energy_above_hull_meV_per_atom": 62, "magnetic_order": "none"}, "notes_on_the_results": {"notes": ["The plasma frequency is 7.68 eV along c, 0.76 along b and 0.34 normal to the bc plane, with a root mean square of 4.46. On their own k-mesh, these sums have 0.12 states per eV and atom at the Fermi level.", "The resistivity times λ is 12.2 × 10⁻¹⁶ Ω m² along c, 1000 along b and 4300 normal to the bc plane, with a harmonic mean of 36.0. A product of over 999 isn't given as a value, since it is only rough, and the k-mesh's noise can make it far too low.", "Its free electrons move almost only along one direction. Such a metal often opens a gap by a Peierls distortion, which needs a larger cell or less symmetry than the relaxation allows."]}, "run_times": {"this_property": ["r²SCAN+rVV10 single point with band energies, 5 runs (14 atoms, 120 k-points): from 19 s to 70 s (both of those: bands at 320 k-points) on 16 vCPUs, summing to 3.6 min.", "BoltzTraP2, band interpolation and Boltzmann transport, 3 runs (14 atoms, 4 bands): from 4 s (57 irreducible k-points) to 6 s (407 irreducible k-points) on 4 vCPUs (AMD EPYC), summing to 14 s.", "Together these used 59 vCPU-minutes."]}}